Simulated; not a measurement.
{"formula": "La3RuAu", "space_group": "Pnma", "property": "Bader charges", "method": {"name": "r²SCAN, with Bader's analysis of the density", "program": "our DFT code", "known_error": "In our tests on over 100 crystals, our DFT code's and VASP's mean charges of an element differed by 0.01 e in the median, and by about 0.3 e at most, in perchlorates, where our DFT code's match a calculation with all the electrons."}, "notes": ["A Bader charge is not an oxidation state: in a salt it's usually smaller, and in an alloy it also counts how the atoms share the space.", "Our own script averages the atoms' charges, and gives any maximum of the density on a bond between two like atoms of a non-metal or metalloid to those atoms.", "Electrons between the atoms, as in an electride, count as an atom's unless the density has a maximum there.", "The values leave out spin–orbit coupling."], "values": {"mean_charges_e": {"La": 1.15, "Ru": -1.78, "Au": -1.68}, "mean_basin_volumes_Å3": {"La": 26.0, "Ru": 30.1, "Au": 36.6}}, "structure": {"cell": {"a": 8.912, "b": 4.349, "c": 14.952}, "sites": [["La", "4c", 0.004, 0.25, 0.1117], ["La", "4c", 0.1757, 0.25, 0.7009], ["La", "4c", 0.3495, 0.25, 0.9643], ["Ru", "4c", 0.2946, 0.25, 0.5499], ["Au", "4c", 0.1162, 0.25, 0.3124]], "relaxed_in": "r²SCAN", "starting_structure": "a guess, made by putting other elements into another crystal's structure, and relaxing or resizing it with learned potentials"}, "ground_state": {"method": "r²SCAN", "program": "our DFT code", "energy_above_hull_meV_per_atom": 0, "magnetic_order": "none"}, "run_times": {"this_property": ["Our DFT code, r²SCAN single point with Bader charges (20 atoms, 180 k-points): 56 s on 16 vCPUs (Intel Xeon)."]}}